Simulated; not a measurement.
{"series": "Ordered monolayers: R = 1H,1H,2H,2H-perfluorodecyl; bare monoclinic ZrO₂(001); 3.73 molecules per nm²", "what_changes": "the head", "about": "These values are gathered from the members' own records, and the series may have further members that aren't given here. A pair of members is compared in the methods that have both. The methods disagree on it if two put it in opposite orders, each by more than any stated margin, and it's otherwise too close to tell if one is within that margin. Signs are counted likewise. A percentage is null where the mean size is within the margin. Agreement between methods doesn't show that they're right.", "quantities": [{"quantity": "the energy of the equation, per molecule, in eV", "methods_and_checks": ["Plane-wave PAW DFT in VASP 6.6.1, at 0 K with no vibrations. rev-vdW-DF2 relaxed the structures, and r²SCAN+rVV10, optB88-vdW and BEEF-vdW are single points on those. These calculations missed our marks against measured monolayers, as their changes of work function are off by 69 to 87%, mostly too negative, and their energies are unchecked. A second, harder search of 55 random layers found a packing over 0.1 eV lower for 3 of them, by up to 0.3 eV (16%). It moved their changes of work function, which depend strongly on the packing, by about 0.14 eV (12%) on average, and by up to 1.6 eV."], "members": [{"member": "R–COOH → RCOO* + H*", "note": "One of the face's O has moved by 0.8 Å under the layer, and the values include that change of the face.", "rev-vdW-DF2": -2.86, "r²SCAN+rVV10": -3.25, "optB88-vdW": -3.49, "BEEF-vdW": -2.52}, {"member": "R–NH₂ → RNH₂*", "rev-vdW-DF2": -1.99, "r²SCAN+rVV10": -2.23, "optB88-vdW": -2.56, "BEEF-vdW": -1.89}, {"member": "R–OH → RO* + H*", "rev-vdW-DF2": -2.49, "r²SCAN+rVV10": -2.86, "optB88-vdW": -3.07, "BEEF-vdW": -2.2}, {"member": "R–PO(OH)₂ → RPO₃H* + H*", "rev-vdW-DF2": -3.91, "r²SCAN+rVV10": -4.4, "optB88-vdW": -4.6, "BEEF-vdW": -3.39}, {"member": "R–SH → RS* + H*", "rev-vdW-DF2": -2.04, "r²SCAN+rVV10": -2.41, "optB88-vdW": -2.6, "BEEF-vdW": -1.75}, {"member": "R–SO₃H → RSO₃* + H*", "rev-vdW-DF2": -3.37, "r²SCAN+rVV10": -3.82, "optB88-vdW": -4.07, "BEEF-vdW": -2.99}], "agreement": {"margin": 0.1, "all methods": {"on_each_member's_sign": {"agree": 6, "disagree": 0}, "on_each_pair's_order": {"agree": 14, "disagree": 1}}, "r²SCAN+rVV10 against rev-vdW-DF2": {"on_each_member's_sign": {"agree": 6, "disagree": 0}, "on_each_pair's_order": {"agree": 14, "disagree": 0, "too_close_to_tell": 1}, "mean_difference": -0.385, "mean_absolute_difference_as_percent_of_the_mean_size": 13.9, "mean_absolute_difference_in_changes_between_members_as_percent_of_their_mean_size": 10.8}, "optB88-vdW against rev-vdW-DF2": {"on_each_member's_sign": {"agree": 6, "disagree": 0}, "on_each_pair's_order": {"agree": 14, "disagree": 0, "too_close_to_tell": 1}, "mean_difference": -0.622, "mean_absolute_difference_as_percent_of_the_mean_size": 22.4, "mean_absolute_difference_in_changes_between_members_as_percent_of_their_mean_size": 8.0}, "BEEF-vdW against rev-vdW-DF2": {"on_each_member's_sign": {"agree": 6, "disagree": 0}, "on_each_pair's_order": {"agree": 14, "disagree": 0, "too_close_to_tell": 1}, "mean_difference": 0.32, "mean_absolute_difference_as_percent_of_the_mean_size": 11.5, "mean_absolute_difference_in_changes_between_members_as_percent_of_their_mean_size": 17.3}}}, {"quantity": "the change of work function, in eV", "methods_and_checks": ["Plane-wave PAW DFT in VASP 6.6.1, at 0 K with no vibrations. rev-vdW-DF2 relaxed the structures, and r²SCAN+rVV10, optB88-vdW and BEEF-vdW are single points on those. These calculations missed our marks against measured monolayers, as their changes of work function are off by 69 to 87%, mostly too negative, and their energies are unchecked. A second, harder search of 55 random layers found a packing over 0.1 eV lower for 3 of them, by up to 0.3 eV (16%). It moved their changes of work function, which depend strongly on the packing, by about 0.14 eV (12%) on average, and by up to 1.6 eV."], "members": [{"member": "R–COOH → RCOO* + H*", "note": "One of the face's O has moved by 0.8 Å under the layer, and the values include that change of the face.", "rev-vdW-DF2": -0.06, "r²SCAN+rVV10": -0.09, "optB88-vdW": -0.05, "BEEF-vdW": 0.03}, {"member": "R–NH₂ → RNH₂*", "rev-vdW-DF2": -1.75, "r²SCAN+rVV10": -1.78, "optB88-vdW": -1.76, "BEEF-vdW": -1.73}, {"member": "R–OH → RO* + H*", "rev-vdW-DF2": 0.36, "r²SCAN+rVV10": 0.39, "optB88-vdW": 0.36, "BEEF-vdW": 0.43}, {"member": "R–PO(OH)₂ → RPO₃H* + H*", "rev-vdW-DF2": 0.09, "r²SCAN+rVV10": 0.08, "optB88-vdW": 0.09, "BEEF-vdW": 0.15}, {"member": "R–SH → RS* + H*", "rev-vdW-DF2": 0.11, "r²SCAN+rVV10": 0.15, "optB88-vdW": 0.13, "BEEF-vdW": 0.2}, {"member": "R–SO₃H → RSO₃* + H*", "rev-vdW-DF2": 0.43, "r²SCAN+rVV10": 0.45, "optB88-vdW": 0.43, "BEEF-vdW": 0.52}], "agreement": {"margin": 0.3, "all methods": {"on_each_member's_sign": {"agree": 3, "disagree": 0, "too_close_to_tell": 3}, "on_each_pair's_order": {"agree": 8, "disagree": 0, "too_close_to_tell": 7}}, "r²SCAN+rVV10 against rev-vdW-DF2": {"on_each_member's_sign": {"agree": 3, "disagree": 0, "too_close_to_tell": 3}, "on_each_pair's_order": {"agree": 8, "disagree": 0, "too_close_to_tell": 7}, "mean_difference": 0.00333, "mean_absolute_difference_as_percent_of_the_mean_size": 5.7, "mean_absolute_difference_in_changes_between_members_as_percent_of_their_mean_size": 4.6}, "optB88-vdW against rev-vdW-DF2": {"on_each_member's_sign": {"agree": 3, "disagree": 0, "too_close_to_tell": 3}, "on_each_pair's_order": {"agree": 8, "disagree": 0, "too_close_to_tell": 7}, "mean_difference": 0.00333, "mean_absolute_difference_as_percent_of_the_mean_size": 1.4, "mean_absolute_difference_in_changes_between_members_as_percent_of_their_mean_size": 1.5}, "BEEF-vdW against rev-vdW-DF2": {"on_each_member's_sign": {"agree": 3, "disagree": 0, "too_close_to_tell": 3}, "on_each_pair's_order": {"agree": 9, "disagree": 0, "too_close_to_tell": 6}, "mean_difference": 0.07, "mean_absolute_difference_as_percent_of_the_mean_size": 15.0, "mean_absolute_difference_in_changes_between_members_as_percent_of_their_mean_size": 3.8}}}]}